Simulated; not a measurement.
{"property": "nucleation of a metal on a surface: a small cluster, flat against heaped", "metal": "Ag", "atoms": 3, "substrate": "bare β-Mo₂N(001)", "series": ["Ag clusters on bare β-Mo₂N(001), by the number of atoms", "Clusters of 3 atoms on bare β-Mo₂N(001), by the metal", "Clusters of 3 Ag atoms, by the substrate"], "slab": "The slab was cut from the bulk crystal, with 4 atomic layers. The lowest 2 are held at the bulk's places. Its cell has 96 atoms. In r²SCAN+rVV10 this slab is slightly lower with weak magnetic moments, which may be an artefact of the functional.", "method": "Plane-wave PAW DFT, with a dipole correction, a 3×3 k-mesh and 0.15 eV of Gaussian smearing, from which the energies are extrapolated to none. PBEsol (cutoff 510 eV) chose the structures. r²SCAN+rVV10 (510 eV) and RPBE (510 eV) relaxed those again wherever they give a value, with no wider search. All are on r²SCAN+rVV10's lattice. In the DFT code each final energy had a search for lower electronic states with collinear spins, which doesn't try every magnetic order. There is no spin–orbit, zero-point or thermal term, and no vibrations were calculated. The free atom is in each method's lowest state, which needn't be the real atom's.", "search": "The learned potentials PET-MAD-S v1.6.0 and PET-OMat-S v1.0.0 (with D3) and a third one relaxed 370 random, grown and altered starts, and any that split or came within 4.3 Å of its periodic image was dropped. PBEsol at 450 eV on a 2×2 k-mesh shifted off Γ began to relax 8 of their low structures, and went on with 5, of which 1 had the full settings. A potential also chose some of the relaxations' steps, but every structure here ends on DFT's own forces (at most 0.06 eV/Å, or 0.08 in the other relaxed methods).", "definitions": "A cluster is heaped if an atom sits on top of others, or stands over 1.2 Å above one and clearly further from the slab, so an upright one counts. Any other is called flat, and can be tilted, puckered or even three-dimensional. Either may be a saddle. One under which a bond of the slab has parted counts apart, as reacted. Reactions, alloying and defects weren't searched for. But for their difference, the energies are of the lower of flat and heaped, and a positive binding is a gain.", "known_errors": "This method missed our own marks against measurements. In r²SCAN+rVV10, dimers' binding on metals had a median error of 47% (0.09 eV; always guessing the measured median gives 34%), too strong in 6 of 14, with the right sign in 10 of 11 changes over 0.1 eV. Lone atoms' binding, nearly all on metals, had a median error of 26% (0.53 eV; always guessing the measured median gives 15%), too strong in 21 of 26, with the right sign in 48 of 62 changes over 0.1 eV. Whether the flat cluster of six is the lower gave the observed wetting in 50 of 59 pairs, and wrongly said 'wets' in 9 and 'does not wet' in 0, while guessing that metals alone are wetted gets 50. No nitride, silica or passivated face was among these. A search of twice the effort from another seed, on 25 random pairs of this sort, ended over 0.1 eV lower for 8 of 129 structures and as much higher for 1 (by at most 1.2 eV, or 11% of that one's binding against free atoms). It found 6 forms that the first hadn't, and missed 3. With a denser mesh (and a metal one layer thicker) or a wider sheet, the binding per atom of 12 clusters of four against free atoms moved by at most 0.09 eV (2%). Heaped less flat moved by at most 0.11 eV (10% of its mean size), but for one case whose new search missed the lowest heap, by 2.0 eV.", "doubts": ["Some of these results are doubtful; see the notes after them."], "energies_eV": {"binding per atom, against lone adatoms": {"PBEsol": -0.08, "r²SCAN+rVV10": -0.03, "RPBE": -0.1}, "energy per atom over the bulk metal": {"PBEsol": 0.27, "r²SCAN+rVV10": 0.37, "RPBE": 0.16}, "binding per atom, against free atoms": {"PBEsol": 2.82, "r²SCAN+rVV10": 2.8, "RPBE": 1.86}}, "agreement_on_the_sign": {"binding per atom, against lone adatoms": "too close to tell, as a value is within 0.04 eV of zero"}, "forms_not_found": {"heaped": "Of the heaped structures that PBEsol followed, 1 became flat."}, "structures_in_PBEsol": {"surface_cell_ang": [[12.01, 0.0], [0.0, 12.01]], "flat": {"shape": "planar", "raised_atoms": 0, "distances_between_neighbours_ang": [2.72, 2.73], "each_atom's_nearest_in_the_slab_ang": ["N 2.42", "Mo 2.81, Mo 2.85, Mo 2.86, Mo 2.88", "Mo 2.81, Mo 2.85, Mo 2.86, Mo 2.88"], "heights_over_the_clean_slab's_highest_atom_but_H_ang": [2.11, 1.61, 1.61], "largest_move_of_a_slab_atom_but_H_ang": 0.26, "bader_charge_e": -0.62, "atoms'_Hirshfeld_moments_muB": [0.0, 0.0, 0.0], "moment_of_the_cell_muB": 0.0, "work_function_eV": 4.09, "binding_within_the_cluster_lifted_off_and_frozen_eV": 2.85, "binding_of_that_frozen_cluster_to_the_slab_eV": 5.6, "distance_to_its_periodic_image_ang": 9.4, "atoms_from_its_middle_ang": ["Ag 0.78 -0.78 0.33", "Ag 1.11 1.88 -0.17", "Ag -1.88 -1.11 -0.17"], "nearest_slab_atoms_ang": ["N 1.14 -1.13 -2.03", "Mo 2.64 0.45 -2.04", "Mo -0.45 -2.64 -2.04", "Mo -3.41 0.40 -2.04", "Mo -0.40 3.41 -2.04", "Mo -0.39 0.40 -2.10", "Mo -3.40 -2.57 -2.12", "Mo 2.58 3.40 -2.12"]}}, "lone_adatom": {"binding_against_the_free_atom_eV": {"PBEsol": 2.9, "r²SCAN+rVV10": 2.83, "RPBE": 1.96}, "in_PBEsol": {"each_atom's_nearest_in_the_slab_ang": ["Mo 2.84, Mo 2.84, Mo 2.87, Mo 2.87"], "heights_over_the_clean_slab's_highest_atom_but_H_ang": [1.61], "largest_move_of_a_slab_atom_but_H_ang": 0.05, "bader_charge_e": -0.31, "atoms'_Hirshfeld_moments_muB": [0.0], "moment_of_the_cell_muB": 0.0, "work_function_eV": 3.97}}, "free_atom's_unpaired_electrons": {"PBEsol": 1.0, "r²SCAN+rVV10": 1.0, "RPBE": 1.0}, "bulk_metal_cohesive_energy_eV": {"PBEsol": 3.09, "r²SCAN+rVV10": 3.17, "RPBE": 2.02}, "clean_slab_in_PBEsol": {"work_function_eV": 3.91}, "other_runs": "Those of the lone adatom, the clean slab and the other references are in this pair's record of two atoms, and each smaller cluster's in its own.", "notes_on_the_results": {"doubts": ["The clean slab is magnetic in r²SCAN+rVV10, which may be an artefact, and the energies there include whatever of that magnetism the metal quenches."]}, "run_times": ["relaxations with a learned potential, and not DFT, 2 runs (99 atoms): 7 to 11 s each on one shared H100.", "search for a cluster's structures on the learned potential PET-MAD-S v1.6.0 (99 atoms): 469 s on 8 vCPUs (Intel Xeon).", "search for a cluster's structures on the learned potential PET-OMat-S v1.0.0 (99 atoms): 454 s on 8 vCPUs (AMD EPYC).", "PBEsol points of a first look at a cluster, in the DFT code (99 atoms): 87 s on 8 vCPUs (AMD EPYC).", "PBEsol points of a first look at a cluster (first steps chosen on PET-MAD-S v1.6.0, corrected to them), in the DFT code, 4 runs (99 atoms): 98 to 320 s each on 8 vCPUs (AMD EPYC, Intel Xeon).", "PBEsol points of a first look at a cluster (first steps chosen on PET-OMat-S v1.0.0, corrected to them), in the DFT code, 3 runs (99 atoms): 100 to 375 s each on 8 vCPUs (AMD EPYC, AMD EPYC 9755, Intel Xeon).", "PBEsol points that relax a cluster (first steps chosen on PET-MAD-S v1.6.0, corrected to them), in the DFT code, 2 runs (99 atoms): 168 to 185 s each on 8 vCPUs (AMD EPYC).", "PBEsol points that relax a cluster, in the DFT code (99 atoms): 183 s on 8 vCPUs (AMD EPYC 9755).", "PBEsol points that relax a cluster (first steps chosen on PET-OMat-S v1.0.0, corrected to them), in the DFT code, 2 runs (99 atoms): 225 to 1,538 s each on 8 vCPUs (AMD EPYC, Intel Xeon).", "PBEsol points that relax a cluster, with the search for lower states (first steps chosen on PET-OMat-S v1.0.0, corrected to them), in the DFT code (99 atoms): 599 s on 32 vCPUs (AMD EPYC 9755).", "r²SCAN+rVV10 points that relax a cluster, with the search for lower states (first steps chosen on PET-OMat-S v1.0.0, corrected to them), in the DFT code (99 atoms): 2,245 s on 32 vCPUs (AMD EPYC).", "RPBE points that relax a cluster, with the search for lower states (first steps chosen on PET-OMat-S v1.0.0, corrected to them), in the DFT code (99 atoms): 684 s on 32 vCPUs (AMD EPYC).", "PBEsol single points of a cluster lifted off its slab, with the search for lower states, in the DFT code (3 atoms): 61 s on 8 vCPUs (Intel Xeon)."]}